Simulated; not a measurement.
{"reaction": "SiH3F + BH3 → SiH4 + BH2F", "what": "Exchange of ligands in the gas: F on Si changes places with H on the B of BH3.", "about": "One reaction of two uncharged molecules in the gas. The first is a precursor for atomic layer or chemical vapour deposition, a fragment of one or the product of its earlier exchanges, and the other a co-reactant, etchant, by-product or radical that it may meet. Such reactions run where doses overlap, and are only analogues of those on a surface. The reaction was listed by rule, so the same pair may react faster in another way, and its molecules may never have been made. Each is taken as a monomer, though some, such as BH3 and many of Al's, dimerise. Formulas show which atoms are joined, and no multiple bonds.", "method": {"program": "PySCF 2.15.1, in Gaussian basis sets with density fitting. Elements beyond Kr have scalar-relativistic core potentials, and lighter ones no relativity.", "search": "The learned potential OrbMol-v2 searched each molecule's shapes, conformers and spins. It sought the path from random guesses with the bonds half made, and by drawing the free molecules together, and followed each saddle down on both sides. Isomers of one complex are taken to interconvert freely.", "structures": "The lowest few forms of each molecule and the lowest path's saddles were relaxed in ωB97X-D3(BJ), in def2-TZVP with def2-SVP on C and H. So were that path's intermediates, and the reactants' complex and the deepest one where the potential binds them by over 34 kJ/mol, in one whole spin. That functional also gave the harmonic vibrations (by finite differences), the dipoles, the Mayer bond orders and the Hirshfeld charges, whose free atoms are spherical, spin-restricted Hartree–Fock ones.", "energies": "Single points on those structures in def2-TZVPD, with no counterpoise correction. ωB97M-V is the main method, and each molecule has the spin that is lowest in it. Open shells are unrestricted, and so is a singlet saddle, pair's complex or molecule with a partly filled d shell, where ωB97X-D3(BJ) finds that lower. Those states were tested for stability only in that functional, from which the others start. The d⁰ molecules of Cr, Ru and Os were tested too, unless a doubt says otherwise, but are taken as open shells only where all four functionals prefer that by 8 kJ/mol or more, since exact exchange favours it. Other singlet molecules are restricted and untested. r²SCAN has no exact exchange, and usually puts barriers too low. Spin–orbit coupling is left out, but for the levels of free O, OH and halogen atoms, which are from separate first-order PBE0 runs in our DFT code.", "CCSD(T)": "On restricted Hartree–Fock orbitals with a frozen core, in def2-TZVPP, plus MP2's change on going to def2-QZVPP. It isn't extrapolated to a complete basis. Transition metals' outer s and p shells, and the d shells of Ga to Br and In to I, are correlated in these valence bases with no counterpoise correction, which overbinds their saddles and complexes (by up to 26 kJ/mol, or 39%, in a few tests in MP2).", "thermal_terms": "Ideal gases at 1 bar, of rigid rotors with unscaled harmonic vibrations, each in one conformer. The entropy of modes under about 100 cm⁻¹ is damped by Grimme's formula. All the methods share these terms.", "rates": "Transition-state theory from the free reactants over each saddle, with Eckart's tunnelling. That is in series with their meeting, as hard spheres 5 Å across, and with the products' parting, by detailed balance with such a meeting (or for a single product, with its falling apart at kT/h). They're forward rates, in the limit of high pressure, with any complex in a steady state. An error of 10 kJ/mol changes one eightfold at 300 °C. The shared entropies' error can be tenfold too, and isn't in the spread."}, "known_errors": ["Against measurements on small molecules, ωB97M-V missed three of our five marks. Its reaction enthalpies are off by 7 kJ/mol on average (8%) in 27 cases with no transition metal, which passed, and by 20 (24%) in 14 with one, which missed. Its 16 rates of abstraction are off threefold on average, which passed. Its 12 other rates are off twentyfold, and their changes between like cases by 106%, which missed. The worst are its only two of transition metals: Ti(NMe2)4 with NH3 is ten million times too slow, for no known reason, and Fe(CO)4 with H2, which changes spin, 20,000 times too fast. Its 20 activation energies are off by 7 kJ/mol (42%), which missed. In that order CCSD(T), which lacks that Ti case, is off by 6%, 16%, elevenfold, eightfold and 21%. Four more cases have no calculated rate. Nearly all the rates are of silanes and germanes, and none is of Mo, W, Ru, Rh or Ir, nor of an exchange between centres, a silylation, an addition to an oxo or a transfer of O.", "In 47 random cases with a rate, most of them small, a separate search from other random starts gave one over ten times higher in 1 (2%), by 300,000 times, and over ten times lower in 2.", "DFT refines only the potential's lowest saddle for a stage, unless that fails. "], "molecules": {"SiH3F": {"spin": "singlet", "reacting_bonds": ["Si–F 1.61 Å, order 1.06"], "charges_e": ["Si +0.43"], "dipole_D": 1.32, "symmetry_number": 3}, "BH3": {"spin": "singlet", "reacting_bonds": ["B–H 1.20 Å, order 0.98"], "charges_e": ["B +0.18"], "dipole_D": 0.0, "symmetry_number": 6}, "SiH4": {"spin": "singlet", "reacting_bonds": ["Si–H 1.48 Å, order 0.96"], "charges_e": ["Si +0.29"], "dipole_D": 0.0, "symmetry_number": 12}, "BH2F": {"spin": "singlet", "reacting_bonds": ["B–F 1.32 Å, order 1.21"], "charges_e": ["B +0.26"], "dipole_D": 0.79, "symmetry_number": 2}}, "reaction_enthalpy_at_298_K_kJ_mol": {"ωB97M-V": -25.8, "PW6B95-D3(BJ)": -30.4, "PBE0-D3(BJ)": -31.6, "r²SCAN-D4": -28.3, "CCSD(T)": -22.3, "range": "9.3 kJ/mol, 34% of their mean size", "signs": "agree"}, "of_which_zero_point_kJ_mol": 0.5, "reaction_entropy_at_298_K_J_mol_K": 0.4, "ωB97M-V_reaction_free_energy_at_1_bar_kJ_mol": {"100 °C": -25.9, "200 °C": -25.8, "300 °C": -25.7, "400 °C": -25.5}, "paths": [{"whole_spin": "singlet", "tries": 192, "path": "The lowest found. A lower one may exist.", "stages": [{"saddle_between": "the reactants' complex and the products' complex, by descents in DFT", "imaginary_mode_cm-1": "340i", "enthalpy_over_the_free_reactants_at_298_K_kJ_mol": {"ωB97M-V": 45.2, "PW6B95-D3(BJ)": 34.4, "PBE0-D3(BJ)": 31.7, "r²SCAN-D4": 33.7, "CCSD(T)": 55.4, "range": "23.7 kJ/mol, 59% of their mean size", "signs": "agree"}, "of_which_zero_point_kJ_mol": 14.4, "entropy_at_298_K_J_mol_K": -132.7, "parting": ["Si–F 1.86 Å, order 0.54", "B–H 1.29 Å, order 0.56"], "forming": ["Si–H 1.72 Å, order 0.42", "B–F 1.54 Å, order 0.61"], "other_bonds_between_the_two": ["Si–B 2.36 Å, order 0.20"], "charge_on_the_first_reactants_atoms_e": 0.1, "structure_Å": "F 0.00 0.00 0.00; Si 1.00 1.04 -1.18; H 0.04 2.13 -0.88; H 0.70 0.24 -2.38; H 2.28 1.76 -1.40; B 1.33 -0.62 0.47; H 1.36 -1.79 0.21; H 1.59 -0.23 1.57; H 2.09 -0.02 -0.37"}], "lowest_complexes_found": [{"what": "the reactants' complex", "enthalpy_over_the_free_reactants_at_298_K_kJ_mol": {"ωB97M-V": -61.9, "PW6B95-D3(BJ)": -74.0, "PBE0-D3(BJ)": -83.4, "r²SCAN-D4": -81.3, "range": "21.5 kJ/mol, 29% of their mean size", "signs": "agree"}, "entropy_at_298_K_J_mol_K": -131.7, "parting": ["Si–F 1.61 Å, order 1.08", "B–H 1.28 Å, order 0.48"], "forming": ["Si–H 1.65 Å, order 0.47", "B–F 3.28 Å, order 0.00"], "other_bonds_between_the_two": ["Si–B 2.13 Å, order 0.40", "H–B 1.24 Å, order 0.59"], "charge_on_the_first_reactants_atoms_e": 0.13}]}], "rates": {"°C": [100, 200, 300, 400], "log10_rate_constant_cm3_per_molecule_and_s": {"ωB97M-V": [-19.7, -18.2, -17.2, -16.5], "PW6B95-D3(BJ)": [-18.1, -17.0, -16.2, -15.6], "PBE0-D3(BJ)": [-17.8, -16.7, -15.9, -15.4], "r²SCAN-D4": [-18.0, -16.9, -16.1, -15.6], "CCSD(T)": [-21.1, -19.3, -18.1, -17.3], "range": [3.3, 2.6, 2.2, 1.9]}, "ωB97M-V_log10_chance_per_collision": [-10.5, -9.1, -8.1, -7.4], "ωB97M-V_limited_at_300_°C_by": "a saddle", "ωB97M-V_tunnelling_factor_at_the_highest_saddle": [1.1, 1.0, 1.0, 1.0]}, "run_times": ["search over shapes, conformers and spins, with the learned potential OrbMol-v2, 4 runs (4 to 5 atoms): 12 to 14 s each on 4 vCPUs (AMD EPYC, Intel Xeon).", "ωB97X-D3(BJ) relaxations and vibrations, and single points in four functionals, in PySCF, 4 runs (4 to 5 atoms): 14 to 30 s each on 4 vCPUs (AMD EPYC).", "search for a reaction's path, with the learned potential OrbMol-v2, 2 runs (9 atoms): 160 to 307 s each on 16 vCPUs (AMD EPYC).", "ωB97X-D3(BJ) saddle search and vibrations, and single points in four functionals, in PySCF (9 atoms): 640 s on 4 vCPUs (AMD EPYC).", "ωB97X-D3(BJ) relaxation of a complex, its vibrations, and single points in four functionals, in PySCF (9 atoms): 428 s on 4 vCPUs (AMD EPYC).", "CCSD(T) in a triple-zeta basis, and MP2 in that and a quadruple-zeta one, in PySCF, 5 runs (4 to 9 atoms): 5 to 245 s each on 4 vCPUs (AMD EPYC)."]}